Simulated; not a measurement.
{"series": "Adsorption of the compounds MF3 on fluorinated monoclinic HfO₂(001), with 7.6 bridging F per nm²", "what_changes": "the central atom M", "about": "These values are gathered from the members' own records, and the series may have further members that aren't given here. A pair of members is compared in the methods that have both. The methods disagree on it if two put it in opposite orders, each by more than any stated margin, and it's otherwise too close to tell if one is within that margin. Signs are counted likewise. A percentage is null where the mean size is within the margin. Agreement between methods doesn't show that they're right.", "quantities": [{"quantity": "adsorption energy, in eV", "methods_and_checks": ["Plane-wave PAW DFT, with one adsorbate in a periodic slab's cell. A learned potential proposed the poses, r²SCAN+rVV10 relaxed the best, and the other functionals took its lowest structure, which they relaxed again on metals and left as it was elsewhere, so another form may be lower in them. Each value is for the lowest structure found in which the adsorbate stays whole, counted from the clean slab and the free adsorbate, and is negative for binding. A member that reacted in every start, or in effect in its lowest structure, is missing. Reactions weren't searched for and no barrier was calculated, so a member with no remark on a lower product may be only metastable too. Members can also differ in their cell, as each one's coverage shows, and unlike surfaces in their slab's thickness and in how fully they're ended."], "members": [{"member": "BF3", "note": "0.9 per nm²; F bonded to the surface's Hf at 2.22 Å; counted from a metastable form of the clean slab; its class is unchecked against measurements", "r²SCAN+rVV10": -1.56, "rev-vdW-DF2": -1.16, "RPBE-D3": -0.69, "HSE06-D3": -1.32, "ωB97M-V": -1.57}, {"member": "NF3", "note": "0.9 per nm²; N bonded to the surface's Hf at 2.63 Å; counted from a metastable form of the clean slab; the search also met a lower product of a reaction, at -4.93 eV in r²SCAN+rVV10; its class is unchecked against measurements", "r²SCAN+rVV10": -0.55, "rev-vdW-DF2": -0.35, "RPBE-D3": -0.16, "HSE06-D3": -0.38, "ωB97M-V": -0.52}, {"member": "ClF3", "note": "0.9 per nm²; F bonded to the surface's Hf at 2.24 Å; counted from a metastable form of the clean slab; the search also met a lower product of a reaction, at -1.83 eV in r²SCAN+rVV10; its class is unchecked against measurements", "r²SCAN+rVV10": -0.89, "rev-vdW-DF2": -0.66, "RPBE-D3": -0.44, "HSE06-D3": -0.72, "ωB97M-V": -0.89}], "agreement": {"margin": 0.05, "all methods": {"on_each_member's_sign": {"agree": 3, "disagree": 0}, "on_each_pair's_order": {"agree": 3, "disagree": 0}}, "rev-vdW-DF2 against r²SCAN+rVV10": {"on_each_member's_sign": {"agree": 3, "disagree": 0}, "on_each_pair's_order": {"agree": 3, "disagree": 0}, "mean_difference": 0.277, "mean_absolute_difference_as_percent_of_the_mean_size": 27.7, "mean_absolute_difference_in_changes_between_members_as_percent_of_their_mean_size": 19.8}, "RPBE-D3 against r²SCAN+rVV10": {"on_each_member's_sign": {"agree": 3, "disagree": 0}, "on_each_pair's_order": {"agree": 3, "disagree": 0}, "mean_difference": 0.57, "mean_absolute_difference_as_percent_of_the_mean_size": 57.0, "mean_absolute_difference_in_changes_between_members_as_percent_of_their_mean_size": 47.5}, "HSE06-D3 against r²SCAN+rVV10": {"on_each_member's_sign": {"agree": 3, "disagree": 0}, "on_each_pair's_order": {"agree": 3, "disagree": 0}, "mean_difference": 0.193, "mean_absolute_difference_as_percent_of_the_mean_size": 19.3, "mean_absolute_difference_in_changes_between_members_as_percent_of_their_mean_size": 6.9}, "ωB97M-V against r²SCAN+rVV10": {"on_each_member's_sign": {"agree": 3, "disagree": 0}, "on_each_pair's_order": {"agree": 3, "disagree": 0}, "mean_difference": 0.00667, "mean_absolute_difference_as_percent_of_the_mean_size": 1.3, "mean_absolute_difference_in_changes_between_members_as_percent_of_their_mean_size": 4.0}}}]}